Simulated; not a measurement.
{"material": "Pnma LaYO₃(100) on F-43m VFeSb(110)", "family": "junctions of semiconductors and insulators", "design": {"substrate": "VFeSb", "film": "LaYO3", "fit": 1}, "method": "One abrupt interface between two stoichiometric slabs in vacuum, at 0 K, with the film strained to the substrate. Indices are on the axes of each space group's standard setting. Each crystal was relaxed beforehand in r²SCAN+rVV10 in VASP. The learned potential PET-MAD ranked its faces and endings, and with D3 chose the arrangement, and but for magnetic metals and some other magnets set the film's thinning and inner displacements and each slab's far face, which DFT holds as they are. r²SCAN+rVV10 in our DFT code (PAW, 480 eV, dipole correction) relaxed up to 6 Å on each side of the interface, and the same atoms of each slab alone, for up to three pairs of endings. The values are those of the pair with the highest work of separation less the cost of its two cuts, which is the potential's less what the bare slabs gain in DFT. Band edges are those of the unstrained bulk crystals in HSE06, plus any spin–orbit shift from r²SCAN in VASP, lined up by the atoms' potentials in each slab's middle, and followed to the interface along any field there.", "check_against_measurements": {"summary": "The valence offsets were compared with published measurements on 103 pairs, whatever face was measured, and the conduction offsets on 40, many of them derived from measured gaps. They were 0.91 and 0.93 eV off (root mean square). Half of the valence offsets were within 0.38 eV, but 19 missed by over 1 eV, and the worst by 3.9 eV. Sorted afterwards, those with a face that is said to be made neutral by a partly filled plane, or with a warning of a field, did no better than predicting no change, and those with a gap of over 6 eV were about 1.2 eV off. The work and the dipole are unchecked. About a fifth of the library was added after this comparison: most of its magnets, ordered alloys and semimetals, every crystal of over 24 atoms, and those with Pr, Nd or a noble gas.", "properties": {"valence offset": {"bar": "missed, with a mean error in a change of 0.92 eV, against a bar of 0.35 and 1.76 for predicting no change", "least_change_taken_as_resolved": "0.95 eV"}, "conduction offset": {"bar": "missed, with a mean error in a change of 0.70 eV, against a bar of 0.35 and 1.42 for predicting no change", "least_change_taken_as_resolved": "0.95 eV"}}}, "known_limit": "Our DFT code often warns that a k-mesh, which is shifted off Γ, lacks the crystal's symmetry. For 107 bulk crystals with that warning, the HSE06 gaps were within 0.1 eV of VASP's. Its effect on the slabs is untested.", "warnings": ["Nothing tests how far the two crystals would react in time, or whether this interface could be grown. Other faces, endings or oxygen contents can give very different values."], "caution": "Some of these results are doubtful; see the notes after them.", "substrate": {"formula": "VFeSb", "space_group": "F-43m", "lattice_lengths_A": [5.738, 5.738, 5.738], "face": "(110)", "cells_in_the_ending": 1, "outer_planes_before_relaxing": "VFeSb, VFeSb at 2.0 Å", "on_the_relaxed_bare_face": "each element's outermost atom lies at a depth of 0.0 Å for Sb, 0.4 Å for Fe and 0.5 Å for V", "hse06_gap_eV": 1.44, "r2scan_rvv10_gap_without_spin_orbit_coupling_eV": 0.6, "spin_orbit_coupling_included": true, "bare_ionisation_energy_eV": 4.92, "bare_electron_affinity_eV": 3.47}, "film": {"formula": "LaYO3", "space_group": "Pnma", "lattice_lengths_A": [6.075, 8.487, 5.868], "face": "(100)", "cells_in_the_ending": 1, "outer_planes_before_relaxing": "O₂, LaO at 0.8 Å, Y₂ at 1.2 Å, LaO at 1.5 Å", "on_the_relaxed_bare_face": "each element's outermost atom lies at a depth of 0.0 Å for O, 0.6 Å for La and 0.9 Å for Y", "note": "The lattice lengths are the unstrained crystal's, and the bare levels the strained film's.", "hse06_gap_eV": 6.36, "r2scan_rvv10_gap_without_spin_orbit_coupling_eV": 4.99, "spin_orbit_coupling_included": true, "bare_ionisation_energy_eV": 6.72, "bare_electron_affinity_eV": 0.36}, "fit": "1 cell of LaYO₃(100) on 2 of VFeSb(110), with [001] along [001], in 46.6 Å² and 126 atoms; the film is strained by −2.2% and −4.4% in the plane and +2.8% along its normal", "values": {"valence_offset_eV": -3.19, "conduction_offset_eV": 1.72, "work_of_separation_J_per_m2": 2.09, "shortest_distance_across_A": 1.84, "interface_dipole_eV": -1.39, "alignment": "straddling (type I), with the lower conduction edge in VFeSb and the higher valence edge in VFeSb"}, "standard_errors": {}, "definitions": {"valence_offset_eV": "The film's valence edge less the substrate's.", "conduction_offset_eV": "The film's conduction edge less the substrate's.", "work_of_separation_J_per_m2": "The energy to part the interface into two relaxed slabs, with the film still strained.", "shortest_distance_across_A": "The shortest distance between an atom of the substrate and one of the film.", "interface_dipole_eV": "How far joining raises the film's levels against the substrate's, from where a common vacuum level puts them."}, "search": ["the learned potential PET-MAD, with D3's dispersion, relaxed 32 placings, and has a work of separation of 2.22 J/m² for this one", "VFeSb ends, before relaxing and in one cell of its face, in VFeSb, VFeSb at 2.0 Å", "LaYO₃ ends, before relaxing and in one cell of its face, in O₂, LaO at 0.8 Å, Y₂ at 1.2 Å, LaO at 1.5 Å"], "other_endings": [], "bonding": "shortest distance across 1.84 Å (O–V, the film's atom first); contacts within 1.17 times their covalent radii and 0.7 Å of both atoms' shortest: O–V 4.3 per nm² at 1.84 Å, Y–Sb 4.3 per nm² at 3.13 Å, La–Fe 2.1 per nm² at 3.54 Å, La–Sb 4.3 per nm² at 3.56 Å, Y–Fe 8.6 per nm² at 3.67–3.76 Å", "structure": {"cell_A": [[0.0, 5.738, 0.0], [-8.115, 0.0, 0.0], [0.0, 0.0, 53.76]], "symbols": "V Fe Sb V Fe Sb V Fe Sb V Fe Sb V Fe Sb V Fe Sb V Fe Sb V Fe Sb V Fe Sb V Fe Sb V Fe Sb V Fe Sb V Fe Sb V Fe Sb V Fe Sb V Fe Sb V Fe Sb V Fe Sb V Fe Sb V Fe Sb V Fe Sb V Fe Sb O O O La Y Y La O O O O O O La Y Y La O O O O O O La Y Y La O O O O O O La Y Y La O O O O O O La Y Y La O O O O O O La Y Y La O O O", "substrate_atoms": 66, "positions_from_the_learned_potential_A": [[-4.06, 5.59, 7.4], [-2.03, 4.2, 7.4], [-4.06, 2.68, 6.98], [-2.03, 2.85, 9.1], [-4.06, 1.35, 9.18], [-2.03, 5.71, 9.31], [-4.06, 5.7, 11.3], [-2.03, 4.27, 11.32], [-4.06, 2.83, 11.2], [-2.03, 2.87, 13.28], [-4.06, 1.43, 13.28], [-2.03, 0.0, 13.28], [-4.06, 0.0, 15.31], [-2.03, 4.3, 15.31], [-4.06, 2.87, 15.31], [-2.03, 2.87, 17.34], [-4.06, 1.43, 17.34], [-2.03, 0.0, 17.34], [-4.06, 0.0, 19.36], [-2.03, 4.3, 19.36], [-4.06, 2.87, 19.36], [-2.03, 2.87, 21.39], [-4.06, 1.43, 21.39], [-2.03, 0.0, 21.39], [-4.05, 5.72, 23.43], [-2.03, 4.29, 23.38], [-4.05, 2.85, 23.42], [-2.02, 2.8, 25.48], [-4.07, 1.36, 25.4], [-2.03, 5.69, 25.43], [-4.06, 5.43, 27.46], [-2.02, 4.06, 27.26], [-4.13, 2.65, 27.5], [-0.0, 5.59, 7.4], [-6.09, 4.2, 7.4], [-0.0, 2.68, 6.98], [-6.09, 2.85, 9.1], [-0.0, 1.35, 9.18], [-6.09, 5.71, 9.31], [-8.11, 5.7, 11.3], [-6.09, 4.27, 11.32], [-0.0, 2.83, 11.2], [-6.09, 2.87, 13.28], [0.0, 1.43, 13.28], [-6.09, 0.0, 13.28], [0.0, 0.0, 15.31], [-6.09, 4.3, 15.31], [0.0, 2.87, 15.31], [-6.09, 2.87, 17.34], [0.0, 1.43, 17.34], [-6.09, 0.0, 17.34], [0.0, 0.0, 19.36], [-6.09, 4.3, 19.36], [0.0, 2.87, 19.36], [-6.09, 2.87, 21.39], [0.0, 1.43, 21.39], [-6.09, 0.0, 21.39], [-0.01, 5.72, 23.42], [-6.09, 4.26, 23.39], [-0.01, 2.85, 23.42], [-6.08, 2.82, 25.43], [-8.11, 1.36, 25.4], [-6.09, 5.7, 25.41], [-8.11, 5.42, 27.46], [-6.08, 4.29, 27.39], [-8.03, 2.65, 27.51], [-4.2, 3.07, 46.78], [-7.98, 3.07, 46.78], [-6.09, 0.25, 46.4], [-2.03, 3.81, 46.22], [-8.01, 1.09, 45.85], [-4.17, 1.09, 45.84], [-6.09, 3.86, 45.7], [-2.03, 1.58, 45.67], [-3.49, 5.0, 44.69], [-0.58, 5.0, 44.69], [-4.57, 1.99, 43.94], [-7.62, 1.99, 43.94], [-6.09, 4.63, 43.26], [-2.03, 0.85, 43.2], [-8.11, 3.86, 42.82], [-4.07, 3.86, 42.82], [-6.1, 1.05, 42.39], [-2.03, 3.08, 42.44], [-3.52, 5.64, 41.61], [-0.53, 5.65, 41.61], [-4.6, 2.78, 40.87], [-7.59, 2.77, 40.88], [-6.09, 0.19, 40.08], [-2.03, 3.92, 40.05], [-0.0, 0.97, 39.68], [-4.06, 0.97, 39.68], [-6.08, 3.75, 39.32], [-2.03, 1.74, 39.28], [-3.53, 4.89, 38.5], [-0.54, 4.9, 38.49], [-4.59, 2.03, 37.75], [-7.58, 2.02, 37.75], [-6.09, 4.61, 36.96], [-2.03, 0.88, 36.93], [-0.0, 3.84, 36.56], [-4.06, 3.84, 36.56], [-6.09, 1.05, 36.19], [-2.03, 3.06, 36.16], [-3.52, 5.64, 35.36], [-0.53, 5.65, 35.37], [-4.6, 2.78, 34.63], [-7.59, 2.77, 34.63], [-6.09, 0.21, 33.86], [-2.03, 3.91, 33.81], [-8.11, 0.97, 33.44], [-4.07, 0.97, 33.45], [-6.09, 3.77, 33.12], [-2.03, 1.71, 33.03], [-3.55, 4.88, 32.27], [-0.51, 4.88, 32.27], [-4.6, 1.99, 31.45], [-7.6, 1.98, 31.45], [-6.09, 4.6, 30.86], [-2.03, 0.92, 30.7], [-0.02, 3.83, 30.38], [-4.05, 3.84, 30.38], [-6.09, 0.95, 29.92], [-2.03, 3.1, 30.31], [-3.79, 0.03, 29.25], [-0.28, 0.03, 29.25]], "relaxed_positions_A": [[-4.06, 5.59, 7.4], [-2.03, 4.2, 7.4], [-4.06, 2.68, 6.98], [-2.03, 2.85, 9.1], [-4.06, 1.35, 9.18], [-2.03, 5.71, 9.31], [-4.06, 5.7, 11.3], [-2.03, 4.27, 11.32], [-4.06, 2.83, 11.2], [-2.03, 2.87, 13.28], [-4.06, 1.43, 13.28], [-2.03, 0.0, 13.28], [-4.06, 0.0, 15.31], [-2.03, 4.3, 15.31], [-4.06, 2.87, 15.31], [-2.03, 2.87, 17.34], [-4.06, 1.43, 17.34], [-2.03, 0.0, 17.34], [-4.06, 0.0, 19.36], [-2.03, 4.3, 19.36], [-4.06, 2.87, 19.36], [-2.03, 2.87, 21.39], [-4.06, 1.43, 21.39], [-2.03, 0.0, 21.39], [-4.05, 5.73, 23.41], [-2.03, 4.31, 23.41], [-4.04, 2.86, 23.43], [-2.03, 2.89, 25.5], [-4.08, 1.4, 25.45], [-2.03, 5.77, 25.42], [-4.06, 5.51, 27.46], [-2.03, 4.13, 27.25], [-4.13, 2.73, 27.52], [-0.0, 5.59, 7.4], [-6.09, 4.2, 7.4], [-0.0, 2.68, 6.98], [-6.09, 2.85, 9.1], [-0.0, 1.35, 9.18], [-6.09, 5.71, 9.31], [-8.11, 5.7, 11.3], [-6.09, 4.27, 11.32], [-0.0, 2.83, 11.2], [-6.09, 2.87, 13.28], [0.0, 1.43, 13.28], [-6.09, 0.0, 13.28], [0.0, 0.0, 15.31], [-6.09, 4.3, 15.31], [0.0, 2.87, 15.31], [-6.09, 2.87, 17.34], [0.0, 1.43, 17.34], [-6.09, 0.0, 17.34], [0.0, 0.0, 19.36], [-6.09, 4.3, 19.36], [0.0, 2.87, 19.36], [-6.09, 2.87, 21.39], [0.0, 1.43, 21.39], [-6.09, 0.0, 21.39], [-0.0, 5.73, 23.41], [-6.09, 4.28, 23.4], [-0.01, 2.86, 23.43], [-6.09, 2.84, 25.44], [-8.09, 1.39, 25.45], [-6.09, 5.72, 25.41], [-8.11, 5.51, 27.46], [-6.09, 4.32, 27.4], [-8.04, 2.73, 27.52], [-4.2, 3.1, 46.84], [-7.98, 3.11, 46.84], [-6.09, 0.29, 46.45], [-2.03, 3.85, 46.27], [-8.01, 1.13, 45.9], [-4.17, 1.13, 45.9], [-6.09, 3.9, 45.76], [-2.03, 1.62, 45.73], [-3.49, 5.04, 44.74], [-0.57, 5.04, 44.74], [-4.57, 2.03, 43.99], [-7.62, 2.03, 43.99], [-6.09, 4.67, 43.31], [-2.03, 0.89, 43.26], [-8.11, 3.9, 42.87], [-4.07, 3.89, 42.88], [-6.09, 1.08, 42.45], [-2.03, 3.12, 42.49], [-3.52, 5.68, 41.66], [-0.53, 5.69, 41.67], [-4.59, 2.82, 40.93], [-7.58, 2.81, 40.93], [-6.09, 0.23, 40.13], [-2.03, 3.96, 40.1], [0.0, 1.01, 39.73], [-4.06, 1.0, 39.73], [-6.08, 3.79, 39.37], [-2.03, 1.78, 39.33], [-3.53, 4.92, 38.55], [-0.53, 4.94, 38.54], [-4.58, 2.07, 37.8], [-7.58, 2.06, 37.8], [-6.09, 4.65, 37.01], [-2.02, 0.92, 36.98], [0.0, 3.87, 36.61], [-4.06, 3.88, 36.61], [-6.09, 1.09, 36.24], [-2.03, 3.1, 36.21], [-3.52, 5.68, 35.41], [-0.53, 5.69, 35.42], [-4.59, 2.82, 34.68], [-7.58, 2.81, 34.68], [-6.09, 0.24, 33.9], [-2.03, 3.95, 33.84], [-8.1, 1.01, 33.49], [-4.07, 1.01, 33.5], [-6.09, 3.8, 33.14], [-2.03, 1.73, 33.12], [-3.58, 4.93, 32.32], [-0.48, 4.93, 32.33], [-4.58, 2.05, 31.52], [-7.6, 2.04, 31.52], [-6.09, 4.63, 30.83], [-2.03, 0.99, 30.75], [-0.03, 3.9, 30.42], [-4.03, 3.9, 30.42], [-6.09, 1.02, 29.96], [-2.03, 3.17, 30.44], [-3.75, 0.07, 29.25], [-0.31, 0.07, 29.25]], "largest_force_eV_per_A": 0.023}, "notes_on_the_results": {"warnings": ["Alone, the slab of VFeSb has states deep in its gap, as a face that isn't fully reconstructed does. Its bare levels, the dipole and the work may therefore be far from a real surface's, and so may the line-up where the crystals hardly bond."]}, "run_times": ["structure search with the learned potential PET-MAD and D3 (126 atoms): 298 s on 16 vCPUs (AMD EPYC).", "r²SCAN+rVV10 potentials and edges of a bulk crystal in our DFT code, 2 runs (3 to 20 atoms): 7 to 8 s each on 16 vCPUs (AMD EPYC, Intel Xeon).", "HSE06 band edges of a bulk crystal in our DFT code (3 atoms): 13 s on 16 vCPUs (AMD EPYC).", "HSE06 band edges of a bulk crystal in our DFT code (20 atoms): 29 s on 60 vCPUs (AMD EPYC).", "r²SCAN+rVV10 relaxation of a slab in our DFT code, 3 runs (60 to 126 atoms): 49 to 546 s each on 16 vCPUs (Intel Xeon).", "r²SCAN+rVV10 single point of a slab in our DFT code, 3 runs (60 to 126 atoms): 27 to 257 s each on 16 vCPUs (AMD EPYC, Intel Xeon)."]}